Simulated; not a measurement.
{"formula": "SrCuN", "space_group": "C2/c", "property": "effective masses", "method": {"name": "r²SCAN without spin–orbit coupling or phonons, as the bare bands' conductivity masses, averaged over each edge's carriers at 300 K", "program": "The DFT code and BoltzTraP2 26.3.1"}, "notes": ["A carrier's mass is the harmonic mean over directions.", "The distance to the next band is the least at one k-point, among the states within 0.1 eV of the edge.", "Coordinates of k are in the reciprocal axes of the conventional cell."], "caution": "Some of these results are doubtful; see the notes after them.", "values": {"electron_mass_mₑ": 0.27, "electron_masses_by_direction_mₑ": {"at 3° from the normal to the bc plane": 0.16, "at 3° from c": 0.35, "along b": 0.46}, "electron_density_of_states_mass_mₑ": 0.27, "effective_density_of_conduction_states_at_300_K_per_cm3": 3.6e+18, "conduction_bottom_at": "zone-boundary point k = (1, 0, 0)", "distance_to_the_next_conduction_band_eV": 0.31, "hole_mass_mₑ": 2.3, "hole_masses_by_direction_mₑ": {"at 3° from the normal to the bc plane": 1.3, "at 3° from c": 3.3, "along b": 5.3}, "hole_density_of_states_mass_mₑ": 3.2, "effective_density_of_valence_states_at_300_K_per_cm3": 1.4e+20, "valence_top_at": "zone-boundary point k = (1, 0, 0)", "distance_to_the_next_valence_band_eV": 0.0}, "structure": {"cell": {"a": 13.924, "b": 5.345, "c": 8.946, "beta": 103.41}, "sites": [["Sr", "4e", 0, 0.2719, 0.25], ["Sr", "8f", 0.1682, 0.2366, 0.6262], ["Cu", "4c", 0.25, 0.25, 0], ["Cu", "8f", 0.0723, 0.2448, 0.9333], ["N", "4a", 0, 0, 0], ["N", "8f", 0.1615, 0.4797, 0.884]], "relaxed_in": "r²SCAN", "starting_structure": "a guess, made by putting other elements into another crystal's structure, and relaxing or resizing it with learned potentials"}, "ground_state": {"method": "r²SCAN", "program": "dft", "energy_above_hull_meV_per_atom": 0, "magnetic_order": "none"}, "notes_on_the_results": {"notes": ["The gap of these bands, 0.58 eV, is well under HSE06's with spin–orbit coupling, 1.36, so a light band's mass is probably too light.", "The remaining notes are on the crystal's structure and ground state.", "At its size, the gap in r²SCAN is typically 20 to 40% too narrow, by our tests, and can be under half the real one."], "on_the_method": {"known_error": "These bands' gap is far from HSE06's, which our tests don't cover, and a light band's mass can then be off by a factor of two or more."}}, "run_times": {"this_property": ["r²SCAN single point with band energies, 6 runs (18 atoms, 72 k-points): from 11 s (bands at 26 k-points) to 27 s (bands at 320 k-points) on 16 vCPUs (AMD EPYC), summing to 2.0 min.", "BoltzTraP2, band interpolation and Boltzmann transport (18 atoms, 6 bands, 593 irreducible k-points): 40 s on 4 vCPUs (AMD EPYC).", "Together these used 35 vCPU-minutes."]}}